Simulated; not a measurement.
{"material": "Pnma PbCl₂(100) on I4/mmm Ba₂SnO₄(001)", "family": "junctions of semiconductors and insulators", "design": {"substrate": "Ba2SnO4", "film": "PbCl2", "fit": 1}, "method": "One abrupt interface between two stoichiometric slabs in vacuum, at 0 K, with the film strained to the substrate. Indices are on the axes of each space group's standard setting. Each crystal was relaxed beforehand in r²SCAN+rVV10 in VASP. The learned potential PET-MAD ranked its faces and endings, and with D3 chose the arrangement, and but for magnetic metals and some other magnets set the film's thinning and inner displacements and each slab's far face, which DFT holds as they are. r²SCAN+rVV10 in our DFT code (PAW, 480 eV, dipole correction) relaxed up to 6 Å on each side of the interface, and the same atoms of each slab alone, for up to three pairs of endings. The values are those of the pair with the highest work of separation less the cost of its two cuts, which is the potential's less what the bare slabs gain in DFT. Band edges are those of the unstrained bulk crystals in HSE06, plus any spin–orbit shift, lined up by the atoms' potentials in each slab's middle, and followed to the interface along any field there. The spin–orbit shifts of PbCl₂ are HSE06's own, on that build. They're how far the whole zone's edges move, against the mean potential, when the coupling is turned on. The spin–orbit shifts of Ba₂SnO₄ are from r²SCAN in VASP.", "check_against_measurements": {"summary": "The valence offsets were compared with published measurements on 103 pairs, whatever face was measured, and the conduction offsets on 40, many of them derived from measured gaps. They were 0.91 and 0.93 eV off (root mean square). Half of the valence offsets were within 0.38 eV, but 19 missed by over 1 eV, and the worst by 3.9 eV. Sorted afterwards, those with a face that is said to be made neutral by a partly filled plane, or with a warning of a field, did no better than predicting no change, and those with a gap of over 6 eV were about 1.2 eV off. The work and the dipole are unchecked. About a fifth of the library was added after this comparison: most of its magnets, ordered alloys and semimetals, every crystal of over 24 atoms, and those with Pr, Nd or a noble gas.", "properties": {"valence offset": {"bar": "missed, with a mean error in a change of 0.92 eV, against a bar of 0.35 and 1.76 for predicting no change", "least_change_taken_as_resolved": "0.95 eV"}, "conduction offset": {"bar": "missed, with a mean error in a change of 0.70 eV, against a bar of 0.35 and 1.42 for predicting no change", "least_change_taken_as_resolved": "0.95 eV"}}}, "known_limit": "Our DFT code often warns that a k-mesh, which is shifted off Γ, lacks the crystal's symmetry. For 107 bulk crystals with that warning, the HSE06 gaps were within 0.1 eV of VASP's. Its effect on the slabs is untested.", "warnings": ["Nothing tests how far the two crystals would react in time, or whether this interface could be grown. Other faces, endings or oxygen contents can give very different values."], "caution": "Some of these results are doubtful; see the notes after them.", "substrate": {"formula": "Ba2SnO4", "space_group": "I4/mmm", "lattice_lengths_A": [4.144, 4.144, 13.277], "face": "(001)", "cells_in_the_ending": 1, "outer_planes_before_relaxing": "BaO, SnO₂ at 2.1 Å", "on_the_relaxed_bare_face": "each element's outermost atom lies at a depth of 0.0 Å for O, 0.1 Å for Ba and 2.0 Å for Sn", "hse06_gap_eV": 4.42, "r2scan_rvv10_gap_without_spin_orbit_coupling_eV": 3.47, "spin_orbit_coupling_included": true, "bare_ionisation_energy_eV": 4.85, "bare_electron_affinity_eV": 0.44}, "film": {"formula": "PbCl2", "space_group": "Pnma", "lattice_lengths_A": [7.567, 4.524, 9.055], "face": "(100)", "cells_in_the_ending": 1, "outer_planes_before_relaxing": "Cl, Pb at 0.9 Å, Cl at 2.5 Å, Cl at 2.9 Å (the cut goes through a plane of Pb₂, and leaves it partly filled, with Pb)", "on_the_relaxed_bare_face": "each element's outermost atom lies at a depth of 0.0 Å for Cl and 1.3 Å for Pb", "note": "The lattice lengths are the unstrained crystal's, and the bare levels the strained film's.", "hse06_gap_eV": 4.14, "r2scan_rvv10_gap_without_spin_orbit_coupling_eV": 4.26, "spin_orbit_coupling_included": true, "bare_ionisation_energy_eV": 7.94, "bare_electron_affinity_eV": 3.8}, "fit": "2 cells of PbCl₂(100) on 5 of Ba₂SnO₄(001), with [001] along [2-10], in 85.9 Å² and 165 atoms; the film is strained by +2.4% and +2.3% in the plane and −2.4% along its normal", "values": {"valence_offset_eV": -0.49, "conduction_offset_eV": -0.76, "work_of_separation_J_per_m2": 0.34, "shortest_distance_across_A": 2.25, "interface_dipole_eV": 2.6, "alignment": "staggered (type II), with the lower conduction edge in PbCl₂ and the higher valence edge in Ba₂SnO₄"}, "standard_errors": {}, "definitions": {"valence_offset_eV": "The film's valence edge less the substrate's.", "conduction_offset_eV": "The film's conduction edge less the substrate's.", "work_of_separation_J_per_m2": "The energy to part the interface into two relaxed slabs, with the film still strained.", "shortest_distance_across_A": "The shortest distance between an atom of the substrate and one of the film.", "interface_dipole_eV": "How far joining raises the film's levels against the substrate's, from where a common vacuum level puts them."}, "search": ["the learned potential PET-MAD, with D3's dispersion, relaxed 32 placings of 2 pairs of endings, and has a work of separation of 0.33 J/m² for this one", "Ba₂SnO₄ ends, before relaxing and in one cell of its face, in BaO, SnO₂ at 2.1 Å", "PbCl₂ ends, before relaxing and in one cell of its face, in Cl, Pb at 0.9 Å, Cl at 2.5 Å, Cl at 2.9 Å (the cut goes through a plane of Pb₂, and leaves it partly filled, with Pb)"], "other_endings": ["in the same DFT with PbCl₂ ending in Cl, Cl at 1.2 Å, Pb₂ at 2.1 Å, Cl at 2.9 Å, which ranks 0.11 J/m² behind: valence offset −3.05 eV, conduction offset −3.33 eV, dipole +0.28 eV and work of separation 0.23 J/m², with a bare ionisation energy of 8.18 eV for PbCl₂ and Cl–Ba nearest across (its joined cell's furthest atom, of Cl, moved 0.84 Å; less sure, for a field in a slab)"], "bonding": "shortest distance across 2.25 Å (Pb–O, the film's atom first); contacts within 1.17 times their covalent radii and 0.7 Å of both atoms' shortest: Pb–O 1.2 per nm² at 2.25 Å, Cl–Ba 3.5 per nm² at 3.03–3.31 Å", "structure": {"cell_A": [[4.144, 8.288, 0.0], [-8.288, 4.144, 0.0], [0.0, 0.0, 53.76]], "symbols": "O Ba Sn O O Ba O O Ba Sn O O Ba O O Ba Sn O O Ba O O Ba Sn O O Ba O O Ba Sn O O Ba O O Ba Sn O O Ba O O Ba Sn O O Ba O O Ba Sn O O Ba O O Ba Sn O O Ba O O Ba Sn O O Ba O O Ba Sn O O Ba O O Ba Sn O O Ba O O Ba Sn O O Ba O O Ba Sn O O Ba O O Ba Sn O O Ba O Cl Pb Cl Cl Cl Pb Pb Cl Cl Cl Cl Pb Pb Cl Cl Cl Cl Pb Pb Cl Cl Cl Cl Pb Pb Cl Cl Cl Pb Cl Cl Pb Cl Cl Cl Pb Pb Cl Cl Cl Cl Pb Pb Cl Cl Cl Cl Pb Pb Cl Cl Cl Cl Pb Pb Cl Cl Cl Pb Cl", "substrate_atoms": 105, "positions_from_the_learned_potential_A": [[-4.15, 4.15, 6.69], [-2.07, 6.22, 6.79], [-4.15, 4.14, 8.73], [-2.07, 4.14, 8.73], [-4.15, 6.22, 8.73], [-2.08, 6.22, 10.67], [-4.14, 4.15, 10.8], [-2.07, 6.22, 13.29], [-4.14, 4.14, 13.42], [-2.07, 6.22, 15.36], [-4.14, 6.22, 15.36], [-2.07, 4.14, 15.36], [-0.0, 8.29, 17.31], [-2.07, 6.22, 17.44], [-4.16, 4.15, 19.98], [-2.09, 6.21, 20.05], [-4.13, 4.15, 22.07], [-2.08, 4.15, 22.04], [-4.14, 6.2, 22.1], [-1.95, 6.3, 23.92], [0.04, 8.19, 23.98], [-4.15, 8.29, 6.69], [-2.07, 10.36, 6.79], [-4.15, 8.29, 8.73], [-2.07, 8.29, 8.73], [-4.15, 10.36, 8.73], [-2.08, 10.36, 10.67], [-4.14, 8.29, 10.8], [-2.07, 10.36, 13.29], [-4.14, 8.29, 13.42], [-2.07, 10.36, 15.36], [-4.14, 10.36, 15.36], [-2.07, 8.29, 15.36], [-4.14, 4.14, 17.31], [-2.07, 10.36, 17.44], [-4.14, 8.23, 19.94], [-2.05, 10.36, 20.07], [-4.14, 8.28, 22.01], [-2.07, 8.27, 21.99], [-4.12, 10.35, 21.95], [-2.16, 10.32, 24.03], [-4.04, 4.19, 24.26], [-0.0, 0.0, 6.69], [-6.22, 6.22, 6.79], [4.14, 8.29, 8.73], [-6.22, 4.14, 8.73], [-0.0, 2.07, 8.73], [-6.22, 6.22, 10.67], [-0.0, 0.0, 10.8], [-6.22, 6.22, 13.29], [-8.29, 4.14, 13.42], [-6.22, 6.22, 15.36], [0.0, 2.07, 15.36], [-6.22, 4.14, 15.36], [-4.14, 8.29, 17.31], [-6.22, 6.22, 17.44], [-8.18, 4.14, 19.92], [-6.19, 6.21, 20.06], [-4.13, 12.42, 21.96], [-6.18, 4.14, 22.16], [0.04, 2.07, 21.97], [-6.29, 6.27, 23.97], [-4.11, 8.34, 24.04], [-0.0, 4.15, 6.69], [2.07, 6.22, 6.79], [-0.0, 4.14, 8.73], [2.07, 4.14, 8.73], [-0.0, 6.22, 8.73], [2.07, 6.22, 10.67], [-0.0, 4.15, 10.8], [2.07, 6.22, 13.29], [0.0, 4.14, 13.42], [2.07, 6.22, 15.36], [0.0, 6.22, 15.36], [-6.22, 8.29, 15.36], [4.14, 8.29, 17.31], [2.07, 6.22, 17.44], [-0.02, 4.13, 19.93], [2.07, 6.19, 20.05], [0.01, 4.15, 22.0], [-6.21, 8.3, 21.98], [0.0, 6.21, 21.93], [2.09, 6.27, 23.97], [3.98, 8.27, 23.96], [-0.0, 8.29, 6.69], [-2.07, 2.07, 6.79], [-0.0, 8.29, 8.73], [2.07, 8.29, 8.73], [-4.15, 2.07, 8.73], [-2.08, 2.07, 10.67], [-0.0, 8.29, 10.8], [-2.07, 2.07, 13.29], [0.0, 8.29, 13.42], [-2.07, 2.07, 15.36], [-4.14, 2.07, 15.36], [2.07, 8.29, 15.36], [-0.0, 4.14, 17.31], [-2.07, 2.07, 17.44], [-0.04, 8.35, 19.91], [-2.07, 2.1, 20.05], [0.01, 8.3, 21.96], [2.07, 8.28, 21.85], [-4.15, 2.1, 22.09], [-2.04, 1.96, 23.91], [0.04, 4.15, 24.04], [-4.02, 4.54, 47.07], [-2.36, 2.74, 45.76], [-1.37, 4.65, 44.23], [-4.75, 3.02, 43.81], [-2.27, 8.07, 43.1], [-3.68, 5.2, 42.31], [0.38, 8.3, 42.07], [-2.28, 2.82, 41.36], [-0.57, 6.27, 40.45], [-1.3, 9.98, 40.16], [-3.72, 5.13, 39.23], [-2.36, 7.88, 38.55], [-2.35, 2.69, 38.37], [0.42, 8.24, 37.67], [-1.3, 4.8, 36.77], [-4.71, 3.17, 36.48], [-2.28, 8.01, 35.55], [-3.67, 5.27, 34.86], [0.49, 8.38, 34.68], [-2.29, 2.84, 33.98], [-0.57, 6.27, 33.07], [-1.28, 10.0, 32.73], [-3.7, 5.2, 31.77], [-2.31, 7.97, 31.16], [-2.56, 2.66, 30.9], [0.3, 8.05, 30.06], [-1.19, 4.48, 29.02], [-4.77, 3.2, 29.26], [-3.94, 4.39, 26.51], [-2.87, 1.94, 26.82], [0.12, 2.47, 47.07], [-6.51, 4.81, 45.76], [-5.51, 6.72, 44.23], [-0.61, 0.94, 43.81], [1.88, 6.0, 43.1], [0.46, 3.13, 42.31], [-3.77, 10.37, 42.07], [-6.42, 4.89, 41.36], [-4.72, 8.34, 40.45], [2.85, 7.91, 40.16], [0.43, 3.06, 39.23], [1.79, 5.81, 38.55], [-6.5, 4.76, 38.37], [-3.73, 10.31, 37.67], [-5.44, 6.87, 36.77], [-0.57, 1.09, 36.48], [1.86, 5.94, 35.55], [0.48, 3.2, 34.86], [-3.65, 10.45, 34.68], [-6.43, 4.91, 33.98], [-4.72, 8.34, 33.07], [2.82, 7.85, 32.74], [0.4, 3.08, 31.86], [1.79, 5.78, 31.18], [-6.48, 4.77, 30.91], [-3.84, 10.06, 30.05], [-5.85, 6.85, 28.98], [-0.67, 0.82, 29.26], [0.09, 2.61, 27.56], [-6.59, 4.13, 26.5]], "relaxed_positions_A": [[-4.15, 4.15, 6.69], [-2.07, 6.22, 6.79], [-4.15, 4.14, 8.73], [-2.07, 4.14, 8.73], [-4.15, 6.22, 8.73], [-2.08, 6.22, 10.67], [-4.14, 4.15, 10.8], [-2.07, 6.22, 13.29], [-4.14, 4.14, 13.42], [-2.07, 6.22, 15.36], [-4.14, 6.22, 15.36], [-2.07, 4.14, 15.36], [0.0, 8.29, 17.31], [-2.07, 6.22, 17.44], [-4.16, 4.15, 19.98], [-2.09, 6.21, 20.06], [-4.13, 4.15, 22.06], [-2.08, 4.15, 22.06], [-4.14, 6.19, 22.1], [-1.94, 6.3, 23.94], [0.03, 8.2, 23.98], [-4.15, 8.29, 6.69], [-2.07, 10.36, 6.79], [-4.15, 8.29, 8.73], [-2.07, 8.29, 8.73], [-4.15, 10.36, 8.73], [-2.08, 10.36, 10.67], [-4.14, 8.29, 10.8], [-2.07, 10.36, 13.29], [-4.14, 8.29, 13.42], [-2.07, 10.36, 15.36], [-4.14, 10.36, 15.36], [-2.07, 8.29, 15.36], [-4.14, 4.14, 17.31], [-2.07, 10.36, 17.44], [-4.14, 8.22, 19.94], [-2.05, 10.36, 20.07], [-4.14, 8.28, 22.02], [-2.07, 8.27, 21.99], [-4.12, 10.35, 21.95], [-2.16, 10.33, 24.04], [-4.04, 4.18, 24.26], [-0.0, 0.0, 6.69], [-6.22, 6.22, 6.79], [4.14, 8.29, 8.73], [-6.22, 4.14, 8.73], [-0.0, 2.07, 8.73], [-6.22, 6.22, 10.67], [-0.0, 0.0, 10.8], [-6.22, 6.22, 13.29], [-8.29, 4.14, 13.42], [-6.22, 6.22, 15.36], [0.0, 2.07, 15.36], [-6.22, 4.14, 15.36], [-4.14, 8.29, 17.31], [-6.22, 6.22, 17.44], [-8.18, 4.15, 19.92], [-6.2, 6.21, 20.07], [-4.13, 12.42, 21.97], [-6.18, 4.14, 22.16], [0.03, 2.07, 21.98], [-6.28, 6.27, 23.97], [-4.12, 8.34, 24.04], [-0.0, 4.15, 6.69], [2.07, 6.22, 6.79], [-0.0, 4.14, 8.73], [2.07, 4.14, 8.73], [-0.0, 6.22, 8.73], [2.07, 6.22, 10.67], [-0.0, 4.15, 10.8], [2.07, 6.22, 13.29], [0.0, 4.14, 13.42], [2.07, 6.22, 15.36], [0.0, 6.22, 15.36], [-6.22, 8.29, 15.36], [4.14, 8.29, 17.31], [2.07, 6.22, 17.44], [-0.03, 4.13, 19.93], [2.07, 6.19, 20.05], [0.0, 4.15, 22.01], [-6.21, 8.3, 21.99], [-0.0, 6.21, 21.94], [2.1, 6.26, 23.97], [3.99, 8.26, 23.97], [-0.0, 8.29, 6.69], [-2.07, 2.07, 6.79], [-0.0, 8.29, 8.73], [2.07, 8.29, 8.73], [-4.15, 2.07, 8.73], [-2.08, 2.07, 10.67], [-0.0, 8.29, 10.8], [-2.07, 2.07, 13.29], [0.0, 8.29, 13.42], [-2.07, 2.07, 15.36], [-4.14, 2.07, 15.36], [2.07, 8.29, 15.36], [0.0, 4.14, 17.31], [-2.07, 2.07, 17.44], [-0.04, 8.35, 19.92], [-2.07, 2.1, 20.05], [0.01, 8.3, 21.97], [2.07, 8.29, 21.86], [-4.15, 2.1, 22.09], [-2.03, 1.96, 23.91], [0.04, 4.15, 24.05], [-4.04, 4.53, 47.02], [-2.38, 2.73, 45.71], [-1.38, 4.64, 44.19], [-4.77, 3.01, 43.76], [-2.29, 8.06, 43.06], [-3.7, 5.19, 42.27], [0.36, 8.29, 42.02], [-2.3, 2.81, 41.32], [-0.59, 6.26, 40.4], [-1.32, 9.97, 40.11], [-3.74, 5.12, 39.19], [-2.37, 7.87, 38.5], [-2.37, 2.68, 38.32], [0.4, 8.23, 37.62], [-1.31, 4.79, 36.72], [-4.73, 3.16, 36.43], [-2.3, 8.0, 35.5], [-3.68, 5.26, 34.81], [0.48, 8.37, 34.63], [-2.31, 2.83, 33.93], [-0.59, 6.26, 33.02], [-1.29, 10.0, 32.7], [-3.7, 5.2, 31.75], [-2.31, 7.96, 31.14], [-2.56, 2.64, 30.88], [0.3, 8.06, 30.06], [-1.19, 4.49, 29.01], [-4.78, 3.19, 29.25], [-3.93, 4.4, 26.5], [-2.86, 1.95, 26.83], [0.11, 2.46, 47.02], [-6.53, 4.8, 45.71], [-5.53, 6.71, 44.19], [-0.63, 0.93, 43.76], [1.86, 5.99, 43.06], [0.44, 3.12, 42.27], [-3.78, 10.36, 42.02], [-6.44, 4.88, 41.32], [-4.74, 8.33, 40.4], [2.83, 7.9, 40.11], [0.41, 3.05, 39.19], [1.77, 5.8, 38.5], [-6.51, 4.75, 38.32], [-3.74, 10.3, 37.62], [-5.46, 6.86, 36.72], [-0.59, 1.08, 36.43], [1.84, 5.93, 35.5], [0.46, 3.19, 34.81], [-3.67, 10.44, 34.63], [-6.45, 4.9, 33.93], [-4.74, 8.33, 33.02], [2.81, 7.84, 32.72], [0.39, 3.08, 31.84], [1.78, 5.76, 31.16], [-6.48, 4.74, 30.89], [-3.84, 10.08, 30.05], [-5.85, 6.87, 29.0], [-0.68, 0.82, 29.25], [0.09, 2.61, 27.56], [-6.58, 4.18, 26.51]], "largest_force_eV_per_A": 0.027}, "notes_on_the_results": {"warnings": ["PbCl₂'s bare levels, and so the dipole, are those of its partly filled plane, and may be far from a real surface's. So may the line-up, where the crystals hardly bond.", "The joined cell has rearranged, moving an atom of Pb in PbCl₂ by 1.3 Å, and another search could end elsewhere.", "The comparison with measurements had no search of the whole zone, and took every spin–orbit shift from r²SCAN, so it doesn't test how the edges of PbCl₂ are found here."]}, "run_times": ["structure search with the learned potential PET-MAD and D3 (165 atoms): 258 s on 16 vCPUs (Intel Xeon).", "r²SCAN+rVV10 potentials and edges of a bulk crystal in our DFT code, 2 runs (7 to 12 atoms): 5 to 6 s each on 16 vCPUs (AMD EPYC).", "HSE06 band edges of a bulk crystal in our DFT code, 2 runs (7 to 12 atoms): 8 to 9 s each on 16 vCPUs (AMD EPYC, Intel Xeon).", "r²SCAN+rVV10 relaxation of a slab in our DFT code, 5 runs (60 to 165 atoms): 42 to 574 s each on 16 vCPUs (AMD EPYC, Intel Xeon).", "r²SCAN+rVV10 single point of a slab in our DFT code, 5 runs (60 to 165 atoms): 16 to 197 s each on 16 vCPUs (AMD EPYC, Intel Xeon).", "HSE06 band edges of Ba₂SnO₄, at listed points and over the zone, in our DFT code (7 atoms): 9 s on 16 vCPUs (AMD EPYC).", "HSE06 band edges of PbCl₂, at listed points and over the zone, in our DFT code (12 atoms): 16 s on 16 vCPUs (AMD EPYC).", "HSE06 band edges of PbCl₂ over the zone, without and with spin–orbit coupling, each started from r²SCAN, in our DFT code (12 atoms): 79 s on 16 vCPUs (Intel Xeon)."]}